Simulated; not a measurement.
{"formula": "Hf4AgSi4", "space_group": "C2/m", "property": "Bader charges", "method": {"name": "r²SCAN, with Bader's analysis of the density", "program": "our DFT code", "known_error": "In our tests on over 100 crystals, our DFT code's and VASP's mean charges of an element differed by 0.01 e in the median, and by about 0.3 e at most, in perchlorates, where our DFT code's match a calculation with all the electrons."}, "notes": ["Sites are numbered by element in the order of the structure's list, and are given only where an element's atoms differ by 0.05 e or more.", "A Bader charge is not an oxidation state: in a salt it's usually smaller, and in an alloy it also counts how the atoms share the space.", "Our own script averages the atoms' charges, and gives any maximum of the density on a bond between two like atoms of a non-metal or metalloid to those atoms.", "Electrons between the atoms, as in an electride, count as an atom's unless the density has a maximum there.", "The values leave out spin–orbit coupling."], "values": {"mean_charges_e": {"Hf": 1.42, "Ag": -0.79, "Si": -1.22}, "charges_of_unlike_sites_e": {"Si1": -1.36, "Si2": -1.08}, "mean_basin_volumes_Å3": {"Hf": 14.8, "Ag": 18.5, "Si": 18.9}}, "structure": {"cell": {"a": 9.741, "b": 3.823, "c": 8.809, "beta": 110.93}, "sites": [["Hf", "4i", 0.1061, 0, 0.3837], ["Hf", "4i", 0.2467, 0, 0.8369], ["Ag", "2a", 0, 0, 0], ["Si", "4i", 0.3822, 0, 0.3889], ["Si", "4i", 0.4565, 0, 0.16]], "relaxed_in": "r²SCAN", "starting_structure": "a guess, made by putting other elements into another crystal's structure, and relaxing or resizing it with learned potentials"}, "ground_state": {"method": "r²SCAN", "program": "our DFT code", "energy_above_hull_meV_per_atom": 73, "magnetic_order": "none"}, "run_times": {"this_property": ["Our DFT code, r²SCAN single point with Bader charges (9 atoms, 675 k-points): 21 s on 16 vCPUs (AMD EPYC)."]}}